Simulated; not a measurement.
{"series": "The ideal strength of hexagonal-diamond crystals in tension along [0 0 0 1]", "what_changes": "the crystal", "about": "These values are gathered from the members' own records, and the series may have further members that aren't given here. A pair of members is compared in the methods that have both. The methods disagree on it if two put it in opposite orders, each by more than any stated margin, and it's otherwise too close to tell if one is within that margin. Signs are counted likewise. A percentage is null where the mean size is within the margin. Agreement between methods doesn't show that they're right.", "quantities": [{"quantity": "the peak stress, in GPa", "methods_and_checks": ["The ideal strength is the first peak of the true stress against the engineering strain, along a path that keeps the cell's periodicity and the symmetry that the load leaves. It is an upper bound for a crystal with no defects, and real ones usually fail far below it. Each functional followed its own path in VASP 6.6.1 (a patched build), but any value of HSE06's is an estimate from a single point. On the cases calculated so far, the main method missed its check against published measurements, most of them taken from abstracts or at second hand: the limit in tension should be at least the strength of the best whiskers, nanowires and sheets, and was 2.4 times that at the median of 31 axes. But it was over 10% below in 5, mostly fcc metals along [1 1 0], whose measurements are themselves doubtful. Over all, the order was right in 84% of the pairs whose measurements differ by over 30%."], "members": [{"member": "hexagonal-diamond Si", "r2SCAN": 21.4, "PBEsol": 20.4, "RPBE": 18.5, "HSE06": 23.2}, {"member": "hexagonal-diamond Ge", "r2SCAN": 14.6, "PBEsol": 14.0, "RPBE": 11.1, "HSE06": 15.3}], "agreement": {"margin": 0.2, "all methods": {"on_each_member's_sign": {"agree": 2, "disagree": 0}, "on_each_pair's_order": {"agree": 1, "disagree": 0}}, "PBEsol against r2SCAN": {"on_each_member's_sign": {"agree": 2, "disagree": 0}, "on_each_pair's_order": {"agree": 1, "disagree": 0}, "mean_difference": -0.8, "mean_absolute_difference_as_percent_of_the_mean_size": 4.4, "mean_absolute_difference_in_changes_between_members_as_percent_of_their_mean_size": 5.9}, "RPBE against r2SCAN": {"on_each_member's_sign": {"agree": 2, "disagree": 0}, "on_each_pair's_order": {"agree": 1, "disagree": 0}, "mean_difference": -3.2, "mean_absolute_difference_as_percent_of_the_mean_size": 17.8, "mean_absolute_difference_in_changes_between_members_as_percent_of_their_mean_size": 8.8}, "HSE06 against r2SCAN": {"on_each_member's_sign": {"agree": 2, "disagree": 0}, "on_each_pair's_order": {"agree": 1, "disagree": 0}, "mean_difference": 1.25, "mean_absolute_difference_as_percent_of_the_mean_size": 6.9, "mean_absolute_difference_in_changes_between_members_as_percent_of_their_mean_size": 16.2}}}, {"quantity": "the strain at the peak, in per cent", "methods_and_checks": ["The ideal strength is the first peak of the true stress against the engineering strain, along a path that keeps the cell's periodicity and the symmetry that the load leaves. It is an upper bound for a crystal with no defects, and real ones usually fail far below it. Each functional followed its own path in VASP 6.6.1 (a patched build), but any value of HSE06's is an estimate from a single point. On the cases calculated so far, the main method missed its check against published measurements, most of them taken from abstracts or at second hand: the limit in tension should be at least the strength of the best whiskers, nanowires and sheets, and was 2.4 times that at the median of 31 axes. But it was over 10% below in 5, mostly fcc metals along [1 1 0], whose measurements are themselves doubtful. Over all, the order was right in 84% of the pairs whose measurements differ by over 30%."], "members": [{"member": "hexagonal-diamond Si", "r2SCAN": 17.5, "PBEsol": 17.5, "RPBE": 17.5}, {"member": "hexagonal-diamond Ge", "r2SCAN": 17.5, "PBEsol": 17.5, "RPBE": 16.4}], "agreement": {"margin": 2.0, "all methods": {"on_each_member's_sign": {"agree": 2, "disagree": 0}, "on_each_pair's_order": {"agree": 0, "disagree": 0, "too_close_to_tell": 1}}, "PBEsol against r2SCAN": {"on_each_member's_sign": {"agree": 2, "disagree": 0}, "on_each_pair's_order": {"agree": 0, "disagree": 0, "too_close_to_tell": 1}, "mean_difference": 0.0, "mean_absolute_difference_as_percent_of_the_mean_size": 0.0, "mean_absolute_difference_in_changes_between_members_as_percent_of_their_mean_size": null}, "RPBE against r2SCAN": {"on_each_member's_sign": {"agree": 2, "disagree": 0}, "on_each_pair's_order": {"agree": 0, "disagree": 0, "too_close_to_tell": 1}, "mean_difference": -0.55, "mean_absolute_difference_as_percent_of_the_mean_size": 3.1, "mean_absolute_difference_in_changes_between_members_as_percent_of_their_mean_size": null}}}]}